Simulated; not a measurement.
{"property": "nucleation of a metal on a surface: a small cluster, flat against heaped", "metal": "Pd", "atoms": 6, "substrate": "bare GaAs(110)", "series": ["Pd clusters on bare GaAs(110), by the number of atoms", "Clusters of 6 atoms on bare GaAs(110), by the metal", "Clusters of 6 Pd atoms, by the substrate"], "slab": "The slab was cut from the bulk crystal, with 5 atomic layers and a bare, relaxed back. The lowest 2 are held. Its cell has 60 atoms.", "method": "Plane-wave PAW DFT, with a dipole correction, a 2×2 k-mesh shifted off Γ and 0.03 eV of Gaussian smearing, from which the energies are extrapolated to none. r²SCAN+rVV10 (cutoff 450 eV) chose the structures. PBEsol (420 eV) and rev-vdW-DF2 (420 eV) relaxed those again wherever they give a value, with no wider search. All are on r²SCAN+rVV10's lattice. HSE06+D3(BJ) (420 eV) gives single points on r²SCAN+rVV10's structures. In the DFT code each final energy had a search for lower electronic states with collinear spins, which doesn't try every magnetic order. There is no spin–orbit, zero-point or thermal term, and no vibrations were calculated. The free atom is in each method's lowest state, which needn't be the real atom's.", "search": "The learned potentials PET-MAD-S v1.6.0 and PET-OMat-S v1.0.0 (with D3) and a third one relaxed 618 random, grown and altered starts, some of them as deep as the lone adatom, and any that split or came within 4.3 Å of its periodic image was dropped. r²SCAN+rVV10 at 450 eV on a 1×1 k-mesh shifted off Γ began to relax 30 of their low structures, and went on with 7, of which 7 had the full settings. A potential also chose some of the relaxations' steps, but every structure here ends on DFT's own forces (at most 0.06 eV/Å, or 0.08 in the other relaxed methods).", "definitions": "A cluster is heaped if an atom sits on top of others, or stands over 1.2 Å above one and clearly further from the slab, so an upright one counts. Any other is called flat, and can be tilted, puckered or even three-dimensional. Either may be a saddle. One under which a bond of the slab has parted counts apart, as reacted. Reactions, alloying and defects weren't searched for. But for their difference, the energies are of the lower of flat and heaped, and a positive binding is a gain.", "known_errors": "This method missed our own marks against measurements. In r²SCAN+rVV10, dimers' binding on metals had a median error of 47% (0.09 eV; always guessing the measured median gives 34%), too strong in 6 of 14, with the right sign in 10 of 11 changes over 0.1 eV. Lone atoms' binding, nearly all on metals, had a median error of 26% (0.53 eV; always guessing the measured median gives 15%), too strong in 21 of 26, with the right sign in 48 of 62 changes over 0.1 eV. Whether the flat cluster of six is the lower gave the observed wetting in 50 of 59 pairs, and wrongly said 'wets' in 9 and 'does not wet' in 0, while guessing that metals alone are wetted gets 50. No nitride, silica or passivated face was among these. A search of twice the effort from another seed, on 25 random pairs of this sort, ended over 0.1 eV lower for 8 of 129 structures and as much higher for 1 (by at most 1.2 eV, or 11% of that one's binding against free atoms). It found 6 forms that the first hadn't, and missed 3. With a denser mesh (and a metal one layer thicker) or a wider sheet, the binding per atom of 12 clusters of four against free atoms moved by at most 0.09 eV (2%). Heaped less flat moved by at most 0.11 eV (10% of its mean size), but for one case whose new search missed the lowest heap, by 2.0 eV.", "doubts": ["Bulk Pd is magnetic in r²SCAN+rVV10, which the real metal isn't.", "Some of these results are doubtful; see the notes after them."], "note": "Its flat form's atoms differ in height by 1.0 Å, so that form isn't a level layer.", "energies_eV": {"heaped less flat, for the whole cluster (positive if flat is lower)": {"r²SCAN+rVV10": -0.77, "rev-vdW-DF2": -0.54, "HSE06+D3(BJ)": -1.06}, "binding per atom, against lone adatoms": {"r²SCAN+rVV10": 0.03, "PBEsol": -0.02, "rev-vdW-DF2": 0.03, "HSE06+D3(BJ)": -0.01}, "binding of the last atom, against a lone adatom": {"r²SCAN+rVV10": 0.37, "PBEsol": -0.01, "rev-vdW-DF2": 0.29}, "energy per atom over the bulk metal": {"r²SCAN+rVV10": 0.48, "PBEsol": 0.3, "rev-vdW-DF2": 0.41}, "binding per atom, against free atoms": {"r²SCAN+rVV10": 3.95, "PBEsol": 4.14, "rev-vdW-DF2": 3.61, "HSE06+D3(BJ)": 3.49}, "binding against two clusters, of 3 and 3 atoms": {"r²SCAN+rVV10": 0.46, "PBEsol": 0.29, "rev-vdW-DF2": 0.4}}, "agreement_on_the_sign": {"heaped less flat, for the whole cluster (positive if flat is lower)": "all 3 methods agree", "binding per atom, against lone adatoms": "too close to tell, as a value is within 0.04 eV of zero"}, "changes_of_form": ["In PBEsol the flat cluster fell apart."], "reacted_over_the_lowest_intact_in_r²SCAN+rVV10_eV": -0.68, "structures_in_r²SCAN+rVV10": {"surface_cell_ang": [[11.98, 0.0], [0.0, 11.3]], "flat": {"shape": "three-dimensional", "raised_atoms": 0, "distances_between_neighbours_ang": [2.79, 2.89, 2.93, 3.05, 3.16], "each_atom's_nearest_in_the_slab_ang": ["As 2.44, Ga 2.45, Ga 2.45, As 2.59", "As 2.51, Ga 2.55, As 2.55, As 2.64", "As 2.34, Ga 2.42, As 2.48", "Ga 2.40, Ga 2.47, As 2.52, Ga 2.67", "As 2.41, As 2.42, Ga 2.72", "Ga 2.50, Ga 2.51, As 2.56, As 2.61, Ga 2.72"], "heights_over_the_clean_slab's_highest_atom_but_H_ang": [0.76, 0.27, 0.8, -0.22, 0.58, -0.09], "largest_move_of_a_slab_atom_but_H_ang": 1.09, "bader_charge_e": -1.39, "atoms'_Hirshfeld_moments_muB": [0.0, 0.0, 0.0, 0.0, 0.0, 0.0], "moment_of_the_cell_muB": 0.0, "highest_filled_and_lowest_empty_level_on_the_mesh_from_the_vacuum_eV": [-4.92, -4.54], "binding_within_the_cluster_lifted_off_and_frozen_eV": 5.28, "binding_of_that_frozen_cluster_to_the_slab_eV": 17.68, "distance_to_its_periodic_image_ang": 4.7, "atoms_from_its_middle_ang": ["Pd 1.17 -1.50 0.41", "Pd -1.18 2.72 -0.08", "Pd 2.76 1.23 0.45", "Pd 1.44 3.58 -0.57", "Pd -0.88 -3.76 0.23", "Pd -3.31 -2.26 -0.44"], "nearest_slab_atoms_ang": ["As 0.56 0.92 -0.28", "Ga 2.97 5.42 -0.54", "As 1.51 -3.87 -0.06", "Ga 3.25 -0.84 -0.69", "As -2.95 -4.79 -0.47", "Ga -1.06 -1.17 -0.57", "Ga -0.45 5.15 -0.28", "As 5.10 0.83 -0.27", "Ga -4.96 -0.41 -0.81", "As 3.04 3.39 -2.50", "As -0.94 3.44 -2.52", "As -4.85 -2.25 -2.55", "As -2.80 0.65 -0.30", "Ga 1.00 1.90 -2.59", "Ga -2.77 -3.69 -2.69", "Ga -2.86 1.89 -2.48", "As -0.81 -2.22 -2.76"]}, "heaped": {"shape": "three-dimensional", "raised_atoms": 1, "distances_between_neighbours_ang": [2.66, 2.8, 2.8, 2.82, 2.83, 2.84], "each_atom's_nearest_in_the_slab_ang": ["Ga 2.49, As 2.60, As 2.65", "Ga 2.46, Ga 2.52, Ga 2.61, As 2.68, As 2.73, As 2.75", "Ga 2.48, As 2.55, As 2.58, Ga 2.62", "As 2.35, Ga 2.43", "Ga 2.49, Ga 2.50, Ga 2.64, As 2.69, As 2.70, As 2.71", "As 2.51, Ga 2.56, As 2.57, As 2.57, Ga 2.60, Ga 2.61"], "heights_over_the_clean_slab's_highest_atom_but_H_ang": [0.81, -1.62, -0.04, 1.93, -0.21, -0.51], "largest_move_of_a_slab_atom_but_H_ang": 0.87, "bader_charge_e": -1.4, "atoms'_Hirshfeld_moments_muB": [0.0, 0.0, 0.0, 0.0, 0.0, 0.0], "moment_of_the_cell_muB": 0.0, "highest_filled_and_lowest_empty_level_on_the_mesh_from_the_vacuum_eV": [-4.8, -4.02], "binding_within_the_cluster_lifted_off_and_frozen_eV": 8.11, "binding_of_that_frozen_cluster_to_the_slab_eV": 15.62, "distance_to_its_periodic_image_ang": 6.5, "atoms_from_its_middle_ang": ["Pd -0.56 -2.03 0.75", "Pd 1.21 0.99 -1.68", "Pd 1.99 -1.18 -0.10", "Pd 0.82 0.16 1.87", "Pd -2.91 -0.80 -0.27", "Pd -0.55 2.86 -0.57"], "nearest_slab_atoms_ang": ["As 1.47 2.12 0.74", "Ga -0.69 0.33 -0.02", "Ga 1.29 3.39 -2.27", "Ga 3.35 0.87 -0.35", "Ga -4.80 0.77 -0.65", "As 1.39 -3.66 0.00", "As -2.78 1.85 0.21", "As -0.76 4.75 -2.31", "As 3.41 -1.02 -2.24", "As -2.57 -3.46 -0.05", "Ga -2.67 3.05 -2.08", "Ga 1.39 -2.45 -2.32", "Ga -2.57 -2.39 -2.35", "As -4.65 -1.04 -2.33", "As -0.56 -0.97 -2.35", "As 1.37 1.86 -4.29", "Ga -0.63 -4.73 -0.71", "Ga -0.64 0.44 -4.31"]}, "reacted": {"shape": "three-dimensional", "distances_between_neighbours_ang": [2.71, 2.74, 2.84, 2.86, 2.91, 2.92], "each_atom's_nearest_in_the_slab_ang": ["As 2.40, As 2.46, Ga 2.49, Ga 2.59, Ga 2.64", "Ga 2.49, As 2.50, As 2.53, Ga 2.63, Ga 2.68, Ga 2.84", "As 2.41, As 2.49, As 2.60, Ga 2.62, Ga 2.71", "Ga 2.46, Ga 2.49, Ga 2.51, Ga 2.55, As 2.68", "As 2.45, As 2.51, Ga 2.52, Ga 2.54", "As 2.40, As 2.42, As 2.48"], "heights_over_the_clean_slab's_highest_atom_but_H_ang": [-1.15, -0.89, -1.05, 0.25, -0.84, -0.21], "slab_bonds_parted": {"As–Ga": 5}, "largest_move_of_a_slab_atom_but_H_ang": 3.17, "bader_charge_e": -1.86, "atoms'_Hirshfeld_moments_muB": [0.0, 0.0, 0.0, 0.0, 0.0, 0.0], "moment_of_the_cell_muB": 0.0, "highest_filled_and_lowest_empty_level_on_the_mesh_from_the_vacuum_eV": [-5.17, -4.76], "distance_to_its_periodic_image_ang": 6.1, "atoms_from_its_middle_ang": ["Pd -1.35 1.15 -0.50", "Pd 1.48 -1.24 -0.24", "Pd 3.09 1.12 -0.41", "Pd -0.85 -2.39 0.90", "Pd -3.21 -1.07 -0.19", "Pd 0.84 2.43 0.44"], "nearest_slab_atoms_ang": ["As 2.97 3.53 0.56", "As -3.57 1.03 -1.40", "As 0.92 0.90 -1.43", "Ga -0.93 -1.28 -1.29", "As -0.99 4.09 0.63", "Ga 1.05 -3.95 0.47", "As 5.33 0.88 -1.46", "Ga 3.76 -1.28 -1.25", "Ga -0.21 0.03 1.42", "As -4.78 -2.48 1.16", "Ga -2.87 -3.82 0.44", "Ga -5.46 -1.40 -1.27", "As 2.90 -2.63 1.32", "Ga -3.15 2.97 0.14", "As -0.97 -4.90 1.83", "Ga 5.21 2.71 0.13"]}}, "states_in_HSE06+D3(BJ)": {"flat": {"moment_of_the_cell_muB": 0.0, "highest_filled_and_lowest_empty_level_on_the_mesh_from_the_vacuum_eV": [-4.98, -4.4]}, "heaped": {"moment_of_the_cell_muB": 0.0, "highest_filled_and_lowest_empty_level_on_the_mesh_from_the_vacuum_eV": [-4.97, -3.81]}, "clean slab": {"band_edges_from_the_vacuum_on_a_2x2_mesh_through_Gamma_eV": [-5.33, -4.0]}, "D3's_part_of_heaped_less_flat_which_can_jump_with_coordination_eV": -0.23}, "lone_adatom": {"binding_against_the_free_atom_eV": {"r²SCAN+rVV10": 3.93, "PBEsol": 4.16, "rev-vdW-DF2": 3.58, "HSE06+D3(BJ)": 3.5}, "in_r²SCAN+rVV10": {"each_atom's_nearest_in_the_slab_ang": ["Ga 2.47, Ga 2.47, Ga 2.59, As 2.68, As 2.75, As 2.75"], "heights_over_the_clean_slab's_highest_atom_but_H_ang": [-0.49], "largest_move_of_a_slab_atom_but_H_ang": 0.17, "bader_charge_e": -0.25, "atoms'_Hirshfeld_moments_muB": [0.0], "moment_of_the_cell_muB": 0.0, "highest_filled_and_lowest_empty_level_on_the_mesh_from_the_vacuum_eV": [-5.28, -3.85]}}, "free_atom's_unpaired_electrons": {"r²SCAN+rVV10": 0.0, "PBEsol": 0.0, "rev-vdW-DF2": 0.0, "HSE06+D3(BJ)": 0.0}, "bulk_metal_cohesive_energy_eV": {"r²SCAN+rVV10": 4.44, "PBEsol": 4.44, "rev-vdW-DF2": 4.02}, "clean_slab_in_r²SCAN+rVV10": {"band_edges_from_the_vacuum_on_a_2x2_mesh_through_Gamma_eV": [-5.17, -4.16]}, "other_runs": "Those of the lone adatom, the clean slab and the other references are in this pair's record of two atoms, and each smaller cluster's in its own.", "notes_on_the_results": {"doubts": ["An atom of the flat cluster of 5 lies 1.9 Å below the slab's highest atom but H, and so in the surface or a hollow of it.", "An atom of the heaped cluster of 5 lies 1.6 Å below the slab's highest atom but H, and so in the surface or a hollow of it.", "An atom of the heaped cluster lies 1.6 Å below the slab's highest atom but H, and so in the surface or a hollow of it.", "With 4 Pd, a heaped structure that was about 0.6 eV lower on the rough settings didn't keep that form as it was relaxed further. So the heaped one that is left lies high, and the energies that would rest on it are left out.", "With 4, 5 and 6 Pd a learned potential gave a lower structure that came too near its periodic image, such as an endless chain, so a larger cell may hold a lower and longer shape.", "With 3, 4, 5 and 6 Pd a reacted structure lies lower in r²SCAN+rVV10, so the intact ones that the energies use are only metastable.", "The program questioned the state or energy of the flat cluster in HSE06+D3(BJ) (gap_may_close)."]}, "run_times": ["relaxations with a learned potential, and not DFT, 5 runs (66 atoms): 1 to 40 s each on one shared H100.", "search for a cluster's structures on the learned potential PET-MAD-S v1.6.0 (66 atoms): 950 s on 8 vCPUs (Intel Xeon).", "search for a cluster's structures on the learned potential PET-OMat-S v1.0.0 (66 atoms): 524 s on 8 vCPUs (AMD EPYC).", "r²SCAN+rVV10 points of a first look at a cluster, in the DFT code, 12 runs (66 atoms): 131 to 401 s each on 8 vCPUs (AMD EPYC, Intel Xeon).", "r²SCAN+rVV10 points of a first look at a cluster (first steps chosen on PET-MAD-S v1.6.0, corrected to them), in the DFT code, 8 runs (66 atoms): 156 to 307 s each on 8 vCPUs (AMD EPYC, Intel Xeon).", "r²SCAN+rVV10 points of a first look at a cluster (first steps chosen on PET-OMat-S v1.0.0, corrected to them), in the DFT code, 6 runs (66 atoms): 116 to 390 s each on 8 vCPUs (AMD EPYC, Intel Xeon).", "r²SCAN+rVV10 points that relax a cluster, in the DFT code, 4 runs (66 atoms): 36 to 64 s each on 8 vCPUs (AMD EPYC, Intel Xeon).", "r²SCAN+rVV10 points that relax a cluster, with the search for lower states, in the DFT code, 5 runs (66 atoms): 329 to 738 s each on 16 vCPUs (AMD EPYC, Intel Xeon).", "r²SCAN+rVV10 points that relax a cluster (first steps chosen on PET-OMat-S v1.0.0, corrected to them), in the DFT code, 2 runs (66 atoms): 70 to 529 s each on 8 vCPUs (Intel Xeon).", "r²SCAN+rVV10 points that relax a cluster, with the search for lower states (first steps chosen on PET-OMat-S v1.0.0, corrected to them), in the DFT code, 2 runs (66 atoms): 391 to 643 s each on 16 vCPUs (AMD EPYC, Intel Xeon).", "search for a cluster's structures at the lone adatom's depth, on the learned potential PET-MAD-S v1.6.0, 2 runs (66 atoms): 124 to 147 s each on 16 vCPUs (AMD EPYC, Intel Xeon).", "search for a cluster's structures at the lone adatom's depth, on the learned potential PET-OMat-S v1.0.0, 2 runs (66 atoms): 122 to 142 s each on 16 vCPUs (AMD EPYC).", "r²SCAN+rVV10 points of a first look at a cluster (first steps chosen on PET-MAD-S v1.6.0, corrected to them), in the DFT code, 3 runs (66 atoms): 27 to 36 s each on one H100.", "r²SCAN+rVV10 points of a first look at a cluster (first steps chosen on PET-OMat-S v1.0.0, corrected to them), in the DFT code (66 atoms): 19 s on one H100.", "PBEsol points that relax a cluster, with the search for lower states (first steps chosen on PET-OMat-S v1.0.0, corrected to them), in the DFT code (66 atoms): 353 s on 16 vCPUs (AMD EPYC).", "rev-vdW-DF2 points that relax a cluster, with the search for lower states (first steps chosen on PET-OMat-S v1.0.0, corrected to them), in the DFT code (66 atoms): 222 s on 16 vCPUs (AMD EPYC).", "HSE06+D3(BJ) single point of a cluster on its slab, with the search for lower states, in the DFT code, 2 runs (66 atoms): 1,114 to 1,374 s each on 32 vCPUs (AMD EPYC).", "r²SCAN+rVV10 single points of a cluster lifted off its slab, with the search for lower states, in the DFT code, 2 runs (6 atoms): 333 to 549 s each on 8 vCPUs (AMD EPYC 9755, Intel Xeon).", "PBEsol points that relax a cluster, with the search for lower states, in the DFT code (66 atoms): 423 s on 16 vCPUs (AMD EPYC).", "rev-vdW-DF2 points that relax a cluster, with the search for lower states, in the DFT code (66 atoms): 217 s on 16 vCPUs (AMD EPYC)."]}